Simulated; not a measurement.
{"material": "amorphous Sr₄₁Si₃₈Al₂₁ oxide", "family": "silicate, aluminate and oxynitride glasses", "design": {"Al": 21, "Mg": 0, "Sr": 41, "La": 0, "Y": 0, "Sc": 0, "Ta": 0, "Ti": 0, "nitrogen": 0}, "nominal_atomic_percent": {"Sr": 16.5, "Si": 15.29, "Al": 8.45, "O": 59.76}, "method": "One small cell of this glass, which a learned potential quenched from the melt. r²SCAN in the DFT code relaxed the atoms without spin, in a cell whose volume the potential had set, and HSE06 was run on the result. A gap lies between a cell's highest filled and lowest empty levels at Γ, so tail and defect states count. The formation energy is from the elements' crystals and O₂ and N₂ molecules, with no correction. The quench is many orders of magnitude faster than any real melt's, and the glass has no hydrogen or pores, so a deposited film may be denser or lighter. This composition may crystallise or unmix when it is really melted.", "check_against_measurements": "None of these values has been checked against measurements.", "atoms_in_the_cell": {"Al": 6, "O": 46, "Si": 12, "Sr": 13}, "shows_crystalline_order": false, "formation_energy_ev_per_atom": -3.155, "r2scan_gap_ev": 4.195, "hse06_gap_ev": 5.231, "relaxation": {"converged": true, "steps": 8, "energy_change_ev": -0.097, "largest_force_left_ev_per_angstrom": 0.057}, "structure_from_the_learned_potential": {"cubic_cell_side_angstrom": 10.498, "positions_angstrom": {"Al": [[9.002, 6.715, 5.353], [0.217, 9.56, 4.965], [4.885, 0.779, 9.911], [6.178, 4.76, 0.667], [9.837, 4.235, 6.766], [3.439, 5.345, 9.575]], "O": [[4.579, 3.229, 4.314], [10.085, 3.639, 1.615], [2.353, 6.751, 9.31], [10.185, 9.701, 3.342], [6.454, 4.705, 7.793], [7.678, 3.792, 0.353], [5.939, 5.467, 3.924], [8.363, 9.625, 0.594], [3.915, 1.993, 0.183], [3.452, 4.613, 7.985], [8.978, 2.789, 6.415], [8.274, 6.773, 3.726], [5.379, 3.807, 1.894], [0.876, 8.764, 8.32], [1.933, 9.287, 5.346], [6.595, 10.232, 2.522], [2.452, 4.854, 5.672], [3.86, 7.97, 6.55], [7.555, 0.611, 5.904], [1.387, 6.759, 2.789], [4.576, 10.032, 4.901], [2.275, 2.59, 2.125], [10.072, 5.352, 5.454], [7.572, 6.615, 6.365], [7.359, 7.073, 8.93], [6.968, 6.109, 1.589], [9.11, 0.82, 8.111], [7.992, 4.115, 3.009], [10.321, 0.533, 5.857], [6.44, 0.96, 0.238], [2.798, 10.223, 2.203], [4.194, 9.697, 10.422], [5.347, 1.117, 8.324], [9.854, 8.181, 5.721], [1.282, 1.953, 10.196], [3.543, 5.38, 2.913], [8.416, 1.629, 1.789], [3.607, 7.713, 1.494], [5.023, 5.621, 10.216], [2.472, 4.293, 0.083], [1.611, 8.971, 0.301], [9.007, 5.106, 8.062], [3.649, 7.675, 4.07], [0.863, 3.996, 7.615], [2.695, 2.312, 6.76], [10.358, 7.146, 10.14]], "Si": [[7.34, 5.611, 3.085], [2.395, 3.868, 6.965], [4.806, 4.403, 3.271], [3.07, 9.221, 1.019], [2.971, 6.924, 2.81], [7.484, 0.304, 1.302], [8.533, 3.278, 1.685], [2.487, 2.707, 0.508], [7.546, 5.879, 7.87], [8.95, 1.15, 6.502], [3.518, 8.857, 5.238], [1.212, 7.87, 9.626]], "Sr": [[6.935, 9.245, 4.62], [1.24, 0.79, 8.019], [4.884, 5.772, 6.225], [1.53, 7.039, 6.615], [4.506, 1.326, 2.626], [0.502, 0.866, 1.85], [9.839, 7.875, 1.934], [4.944, 1.589, 6.124], [1.217, 4.368, 3.511], [0.104, 4.67, 9.957], [7.305, 2.509, 8.697], [8.904, 8.926, 8.685], [5.979, 7.899, 0.205]]}}, "structure_relaxed_by_dft": {"cubic_cell_side_angstrom": 10.498, "positions_angstrom": {"Al": [[8.988, 6.728, 5.351], [0.215, 9.573, 4.949], [4.884, 0.784, 9.915], [6.176, 4.771, 0.655], [9.825, 4.251, 6.76], [3.406, 5.295, 9.574]], "O": [[4.569, 3.256, 4.32], [10.078, 3.562, 1.579], [2.329, 6.707, 9.304], [10.141, 9.731, 3.346], [6.465, 4.706, 7.797], [7.669, 3.798, 0.34], [5.953, 5.479, 3.929], [8.55, 9.712, 0.663], [3.977, 2.012, 0.242], [3.457, 4.584, 7.977], [8.97, 2.79, 6.447], [8.258, 6.817, 3.717], [5.428, 3.803, 1.907], [0.858, 8.724, 8.346], [1.935, 9.255, 5.31], [6.581, 10.166, 2.465], [2.458, 4.873, 5.665], [3.864, 7.989, 6.544], [7.564, 0.605, 5.971], [1.427, 6.773, 2.846], [4.559, 10.075, 4.897], [2.272, 2.562, 2.139], [10.048, 5.353, 5.429], [7.558, 6.657, 6.376], [7.329, 7.081, 8.947], [6.944, 6.144, 1.565], [9.144, 0.826, 8.135], [8.017, 4.183, 2.979], [10.333, 0.545, 5.857], [6.506, 0.834, 0.137], [2.742, 10.214, 2.194], [4.147, 9.715, 10.416], [5.288, 1.155, 8.318], [9.843, 8.194, 5.699], [1.361, 1.891, 10.189], [3.577, 5.39, 2.89], [8.313, 1.66, 1.85], [3.611, 7.722, 1.486], [4.999, 5.599, 10.205], [2.454, 4.259, 0.11], [1.584, 8.897, 0.33], [9.019, 5.168, 8.048], [3.714, 7.703, 4.055], [0.863, 4.012, 7.597], [2.682, 2.321, 6.716], [10.338, 7.102, 10.163]], "Si": [[7.331, 5.656, 3.065], [2.387, 3.875, 6.945], [4.83, 4.407, 3.27], [3.035, 9.22, 1.018], [3.012, 6.937, 2.822], [7.505, 0.284, 1.297], [8.512, 3.284, 1.683], [2.514, 2.672, 0.53], [7.542, 5.895, 7.872], [8.975, 1.151, 6.531], [3.531, 8.871, 5.231], [1.189, 7.818, 9.64]], "Sr": [[6.999, 9.286, 4.608], [1.297, 0.774, 7.998], [4.875, 5.785, 6.238], [1.516, 7.048, 6.605], [4.452, 1.281, 2.686], [0.436, 0.867, 1.798], [9.891, 7.89, 1.96], [4.941, 1.619, 6.133], [1.26, 4.354, 3.512], [0.095, 4.637, 9.942], [7.275, 2.47, 8.688], [8.918, 8.942, 8.754], [5.867, 7.883, 0.153]]}}, "run_times": ["a learned potential's quench at 7 K/ps in LAMMPS, 4 melts to a run, 4 runs (400 atoms): 2,440 to 3,563 s each on 4 vCPUs (AMD EPYC, Intel Xeon).", "a learned potential's quench of 6 small cells in LAMMPS (77 atoms): 204 s on 4 vCPUs (AMD EPYC).", "r²SCAN relaxation, 6 runs (77 to 82 atoms): 26 to 107 s each on 16 vCPUs (AMD EPYC, Intel Xeon).", "r²SCAN single point, 6 runs (77 to 82 atoms): 6 to 23 s each on 16 vCPUs (AMD EPYC, Intel Xeon).", "HSE06 single point, 6 runs (77 to 82 atoms): 11 to 57 s each on 16 vCPUs (AMD EPYC, Intel Xeon)."]}